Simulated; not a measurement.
{"subject": "Diffusion of O as an interstitial along the Σ5 (310)[001] symmetric tilt boundary of Al3Sc (L12)", "series": ["Interstitials diffusing along the Σ5 (310)[001] symmetric tilt boundary of Al3Sc (L12), in which the moving element changes", "Diffusion of O as an interstitial along grain boundaries of Al3Sc (L12), in which the boundary changes"], "method": "Plane-wave PAW r²SCAN, at a cutoff of 540 eV, with no spin–orbit coupling, zero-point energy, tunnelling or entropy. The periodic cell has 176 sites and one defect, 8.2 Å from its images. Its size is fixed, as are the atoms at its second boundary, 14.6 Å away. The perfect crystal's cell has 108 sites, and meshes that are about as dense. A learned potential proposed the defect's forms and the hops between them, some of several atoms at once, within about 4.5 Å of the boundary. An optimiser of ours then relaxed on r²SCAN's forces the forms that might be lowest, and the forms and saddles of the lowest routes, aiming at 0.03 eV/Å, on 4 k-points and with a Gaussian smearing of 0.25 eV. Those runs had no spin. Hops in which atoms pass from site to site in a ring round the cell, or that take an antisite about half its width from the rest of the defect, were left out. Each relaxed hop was traced from end to end, in steps that move no atom by more than about 1 Å, so a short one may have no points but its ends and its top. No frequencies were calculated. Each energy is a single point on 19 k-points, with a search for lower electronic states, extrapolated from a smearing of 0.15 eV. There the program solves a few k-points and interpolates to the rest, and the search's trials take a coarser mesh. The other methods are such single points on r²SCAN's deciding structures, on 19 k-points, scaled to their own volume of Al3Sc: PBEsol (510 eV, lengths × 0.9961) and RPBE (510 eV, lengths × 1.0128). Lengths, charges and moments are r²SCAN's. A route is a chain of hops that carries O on without end, at least partly along the named direction, and its migration barrier is its highest point over that defect's lowest form. Each migration barrier counts from the lowest state in its own cell, so where the boundary binds the mover it can have a higher one than the crystal and still carry more.", "known_errors": "In random cases without a gap, a second search, twice as hard and on another potential, changed the easiest direction's value by 0.03 eV on average (2% of the mean value), and by over 0.1 eV in 4 of 32, and the other direction's by 0.02 eV on average (1% of the mean value), and by over 0.1 eV in 3 of 32. In tests, mostly of metals' grain boundaries, a new search in a cell of about twice the area changed the easiest direction's value by 0.15 eV on average (8% of the mean value), and by over 0.1 eV in 7 of 12, and the other direction's by 0.13 eV on average (6% of the mean value), and by over 0.1 eV in 3 of 11. One ordered boundary or interface at 0 K isn't a real one, which is more disordered and has many routes.", "lab_check": "Too few measurements could be compared to pass or fail our migration barriers in conducting compounds. The mean error of r²SCAN was 1.56 eV for 3 loosely measured activation energies of guests in films of TiN (205% of their size, with all of ours too high). Such measurements disagree widely, and a film may have open gaps between its grains.", "clean_boundary": {"method": "r²SCAN", "crystal": "L12", "sigma": 5, "disorientation_deg": 36.87, "energy_J_m2": 0.948, "excess_volume_A": 0.36, "work_of_separation_J_m2": 2.34, "roomiest_hole_radius_A": 2.33, "roomiest_hole_radius_in_the_bulk_A": 2.04, "repeat_in_coincidence_cells": 1, "found_by": "A search of 14,203 trials on interatomic potentials, ranked by the learned PET-MAD, varied the grains' slide, the boundary's number of atoms and its repeat, at the crystal's composition. r²SCAN relaxed the lowest candidates, and this is the lowest of those that ended soundly, or the simplest that ties with it."}, "in_the_perfect_crystal": [{"defect": "O as an interstitial", "searched": {"PET-MAD": {"starts": 25, "forms": 2, "paths": 33}, "r²SCAN": {"forms": 2, "paths": 3, "further_tops_looked_at": 2}}, "forms": [{"form": "A", "O": {"neighbours_A": {"Al": [1.82, 1.82, 1.82], "Sc": [2.12]}, "next_atom_beyond_those_A": 3.19, "Voronoi_volume_A3": 10.5, "Bader_charge_e": -1.87}, "over_the_lowest_form_eV": {"r²SCAN": 0.0}}, {"form": "B", "O": {"neighbours_A": {"Al": [1.76, 1.76], "Sc": [2.21, 2.21]}, "next_atom_beyond_those_A": 2.9, "Voronoi_volume_A3": 10.5, "Bader_charge_e": -1.8}, "over_the_lowest_form_eV": {"r²SCAN": 0.34}}], "main_hops": [{"hop": 1, "between_forms": ["A", "B"], "atoms_that_move_A": [["O", 1.13]], "O_at_the_top": {"neighbours_A": {"Al": [1.76, 1.76]}, "next_atom_beyond_those_A": 2.16, "Voronoi_volume_A3": 10.7, "Bader_charge_e": -1.82}, "top_over_its_two_ends_eV": {"r²SCAN": [0.46, 0.12]}, "top_over_the_lowest_form_eV": {"r²SCAN": 0.46}}, {"hop": 2, "between_forms": ["A", "B"], "atoms_that_move_A": [["O", 2.09]], "O_at_the_top": {"neighbours_A": {"Al": [1.82, 2.06, 2.07], "Sc": [2.18, 2.18]}, "next_atom_beyond_those_A": 2.62, "Voronoi_volume_A3": 9.7, "Bader_charge_e": -1.87}, "top_over_its_two_ends_eV": {"r²SCAN": [0.59, 0.25]}, "top_over_the_lowest_form_eV": {"r²SCAN": 0.59}}], "lowest_route_in_any_direction": {"hops_in_a_repeat": 4, "repeat_A": 4.09, "highest_hop": 2, "migration_barrier_eV": {"r²SCAN": 0.59, "PBEsol": 0.43, "RPBE": 0.52}}}], "at_the_boundary": [{"defect": "O as an interstitial", "searched": {"PET-MAD": {"starts": 134, "forms": 69, "paths": 720}, "r²SCAN": {"forms": 15, "paths": 15, "further_tops_looked_at": 17}}, "forms": [{"form": "A", "O": {"height_A": 1.19, "neighbours_A": {"Al": [1.8], "Sc": [2.05, 2.19, 2.19]}, "next_atom_beyond_those_A": 3.1, "Voronoi_volume_A3": 12.9}, "over_the_lowest_form_eV": {"r²SCAN": 0.0}}, {"form": "B", "O": {"height_A": 0.34, "neighbours_A": {"Al": [1.78, 1.81], "Sc": [2.17, 2.17]}, "next_atom_beyond_those_A": 2.87, "Voronoi_volume_A3": 11.2}, "over_the_lowest_form_eV": {"r²SCAN": 0.07}}, {"form": "C", "O": {"height_A": 0.33, "neighbours_A": {"Al": [1.88, 2.0, 2.01], "Sc": [2.19, 2.2]}, "next_atom_beyond_those_A": 3.34, "Voronoi_volume_A3": 11.1}, "over_the_lowest_form_eV": {"r²SCAN": 0.24}}, {"form": "D", "O": {"height_A": 0.46, "neighbours_A": {"Al": [1.8, 1.8], "Sc": [2.08, 2.13]}, "next_atom_beyond_those_A": 3.18, "Voronoi_volume_A3": 11.5}, "over_the_lowest_form_eV": {"r²SCAN": 0.27}}, {"form": "E", "O": {"height_A": 1.26, "neighbours_A": {"Al": [1.83, 1.85, 1.88], "Sc": [2.09]}, "next_atom_beyond_those_A": 3.26, "Voronoi_volume_A3": 11.1}, "over_the_lowest_form_eV": {"r²SCAN": 0.29}}, {"form": "F", "O": {"height_A": 1.5, "neighbours_A": {"Al": [1.82, 1.83], "Sc": [2.05, 2.09]}, "next_atom_beyond_those_A": 3.24, "Voronoi_volume_A3": 11.5}, "over_the_lowest_form_eV": {"r²SCAN": 0.31}}, {"form": "G", "O": {"height_A": 2.15, "neighbours_A": {"Al": [1.79], "Sc": [2.02, 2.18, 2.21]}, "next_atom_beyond_those_A": 2.89, "Voronoi_volume_A3": 11.5}, "over_the_lowest_form_eV": {"r²SCAN": 0.38}}, {"form": "H", "O": {"height_A": 1.88, "neighbours_A": {"Al": [1.85, 1.86, 1.89, 1.91]}, "next_atom_beyond_those_A": 3.2, "Voronoi_volume_A3": 10.6}, "over_the_lowest_form_eV": {"r²SCAN": 0.42}}, {"form": "I", "O": {"height_A": 0.25, "neighbours_A": {"Al": [1.8, 1.83], "Sc": [2.17, 2.17]}, "next_atom_beyond_those_A": 2.68, "Voronoi_volume_A3": 10.7}, "over_the_lowest_form_eV": {"r²SCAN": 0.53}}, {"form": "J", "O": {"height_A": 0.72, "neighbours_A": {"Al": [1.82, 1.85], "Sc": [2.13, 2.31]}, "next_atom_beyond_those_A": 3.0, "Voronoi_volume_A3": 11.8}, "over_the_lowest_form_eV": {"r²SCAN": 0.64}}, {"form": "K", "O": {"height_A": 0.7, "neighbours_A": {"Al": [1.83, 1.84, 1.88], "Sc": [2.09]}, "next_atom_beyond_those_A": 3.24, "Voronoi_volume_A3": 11.0}, "over_the_lowest_form_eV": {"r²SCAN": 0.68}}], "main_hops": [{"hop": 1, "between_forms": ["F", "G"], "atoms_that_move_A": [["O", 1.01]], "O_at_the_top": {"height_A": 1.88, "neighbours_A": {"Al": [1.79, 2.28], "Sc": [2.01, 2.15]}, "next_atom_beyond_those_A": 2.59, "Voronoi_volume_A3": 11.5}, "top_over_its_two_ends_eV": {"r²SCAN": [0.19, 0.11]}, "top_over_the_lowest_form_eV": {"r²SCAN": 0.49}}, {"hop": 2, "between_forms": ["G", "G"], "atoms_that_move_A": [["O", 1.25]], "O_at_the_top": {"height_A": 2.34, "neighbours_A": {"Al": [2.04, 2.1], "Sc": [2.12, 2.2, 2.22]}, "next_atom_beyond_those_A": 2.77, "Voronoi_volume_A3": 11.0}, "top_over_its_two_ends_eV": {"r²SCAN": [0.22, 0.22]}, "top_over_the_lowest_form_eV": {"r²SCAN": 0.6}}, {"hop": 3, "between_forms": ["F", "F"], "atoms_that_move_A": [["O", 1.94]], "O_at_the_top": {"height_A": 1.41, "neighbours_A": {"Al": [1.78, 1.8]}, "next_atom_beyond_those_A": 2.47, "Voronoi_volume_A3": 11.4}, "top_over_its_two_ends_eV": {"r²SCAN": [0.36, 0.36]}, "top_over_the_lowest_form_eV": {"r²SCAN": 0.67}}, {"hop": 4, "between_forms": ["I", "E"], "atoms_that_move_A": [["O", 1.89]], "O_at_the_top": {"height_A": 0.74, "neighbours_A": {"Al": [1.8, 1.82], "Sc": [2.04]}, "next_atom_beyond_those_A": 2.52, "Voronoi_volume_A3": 11.8}, "top_over_its_two_ends_eV": {"r²SCAN": [0.41, 0.65]}, "top_over_the_lowest_form_eV": {"r²SCAN": 0.94}}, {"hop": 5, "between_forms": ["K", "C"], "atoms_that_move_A": [["O", 1.66]], "O_at_the_top": {"height_A": 0.26, "neighbours_A": {"Al": [1.79, 1.83, 2.23], "Sc": [2.05]}, "next_atom_beyond_those_A": 2.93, "Voronoi_volume_A3": 11.4}, "top_over_its_two_ends_eV": {"r²SCAN": [0.27, 0.71]}, "top_over_the_lowest_form_eV": {"r²SCAN": 0.95}}, {"hop": 6, "between_forms": ["C", "J"], "atoms_that_move_A": [["O", 2.73]], "O_at_the_top": {"height_A": 0.27, "neighbours_A": {"Al": [1.79, 1.81]}, "next_atom_beyond_those_A": 2.11, "Voronoi_volume_A3": 12.1}, "top_over_its_two_ends_eV": {"r²SCAN": [0.9, 0.5]}, "top_over_the_lowest_form_eV": {"r²SCAN": 1.14}}, {"hop": 7, "between_forms": ["H", "D"], "atoms_that_move_A": [["O", 2.71]], "O_at_the_top": {"height_A": 0.68, "neighbours_A": {"Al": [1.75, 1.77, 2.11], "Sc": [2.21]}, "next_atom_beyond_those_A": 2.96, "Voronoi_volume_A3": 11.1}, "top_over_its_two_ends_eV": {"r²SCAN": [0.78, 0.92]}, "top_over_the_lowest_form_eV": {"r²SCAN": 1.2}}], "lowest_route_along_[001]": {"hops_in_a_repeat": 4, "repeat_A": {"[001]": 4.09, "[1-30]": 0.0}, "highest_hop": 3, "migration_barrier_eV": {"r²SCAN": 0.67, "PBEsol": 0.64, "RPBE": 0.64}}, "lowest_route_along_[1-30]": {"hops_in_a_repeat": 10, "repeat_A": {"[001]": 8.17, "[1-30]": 12.92}, "highest_hop": 7, "migration_barrier_eV": {"r²SCAN": 1.2, "PBEsol": 1.11, "RPBE": 1.06}}}], "result": {"in the perfect crystal": {"migration_barrier_eV": {"r²SCAN": 0.59, "PBEsol": 0.43, "RPBE": 0.52}}, "along [001]": {"migration_barrier_eV": {"r²SCAN": 0.67, "PBEsol": 0.64, "RPBE": 0.64}}, "along [1-30]": {"migration_barrier_eV": {"r²SCAN": 1.2, "PBEsol": 1.11, "RPBE": 1.06}}, "segregation_energy_eV_negative_if_bound": {"r²SCAN": -0.93, "PBEsol": -0.85, "RPBE": -0.81}, "easiest_top_over_the_lowest_state_in_the_perfect_crystal_eV": {"r²SCAN": -0.27, "PBEsol": -0.22, "RPBE": -0.17}, "easiest_direction_less_the_perfect_crystal_eV": {"r²SCAN": 0.08, "PBEsol": 0.21, "RPBE": 0.12}, "agreement": "The methods agree on the sign. In r²SCAN, PBEsol and RPBE the migration barrier is higher along the boundary. They span 0.13 eV, or 62% of the largest.", "with_the_segregation_energy_counted": {"about": "That difference plus the segregation energy is the change in the activation energy of the flux that this defect carries, while it's dilute and in equilibrium with the perfect crystal. A strongly bound one soon fills its sites, and then gains less. Another defect may carry more.", "easiest_direction_less_the_perfect_crystal_eV": {"r²SCAN": -0.86, "PBEsol": -0.64, "RPBE": -0.69}, "agreement": "The methods agree on the sign. In r²SCAN, PBEsol and RPBE that flux has a lower activation energy along the boundary. They span 0.22 eV, or 26% of the largest."}, "log10_rates": {"about": "The common logarithm of (kT/h) exp(−E/kT), per second, with that migration barrier as E. The prefactor is assumed, and entropies and correlation are left out, so it may be off by a few powers of ten. It's for a defect that is already there.", "at_100_C": {"easiest direction": {"r²SCAN": 3.8, "PBEsol": 4.2, "RPBE": 4.2, "spread": 0.4}, "perfect crystal": {"r²SCAN": 4.9, "PBEsol": 7.1, "RPBE": 5.9, "spread": 2.2}}, "at_400_C": {"easiest direction": {"r²SCAN": 8.1, "PBEsol": 8.4, "RPBE": 8.4, "spread": 0.3}, "perfect crystal": {"r²SCAN": 8.7, "PBEsol": 9.9, "RPBE": 9.3, "spread": 1.2}}}}, "structures": {"of": "O as an interstitial, at the boundary, relaxed in r²SCAN", "cell_A": [[8.1732, 0.0, 0.0], [4.0866, 12.923, 0.0], [0.0, 0.0, 29.1493]], "boundary_at_z_A": 14.57, "symbols": "Al Al Al Al Al Sc Al Al Sc Al Sc Al Al Al Al Al Al Sc Al Al Sc Al Sc Al Al Al Sc Al Al Al Al Sc Al Al Sc Al Al Al Al Sc Al Al Al Sc Al Al Sc Al Al Al Sc Al Al Al Al Sc Al Al Sc Al Sc Al Al Al Al Al Al Sc Al Al Sc Al Al Al Al Sc Al Al Sc Al Al Al Sc Al Al Al Al Sc Al Al Sc Al Al Al Sc Al Al Al Al Sc Al Al Sc Al Al Al Al Sc Al Al Sc Al Al Al Al Sc Al Al Al Sc Al Al Sc Al Al Al Sc Al Al Al Al Sc Al Al Sc Al Sc Al Al Al Al Al Al Sc Al Al Sc Al Al Al Al Sc Al Al Sc Al Al Al Sc Al Al Al Al Sc Al Al Sc Al Al Al Sc Al Al Al Al Sc O", "lowest_form_A": [[3.06, 8.68, 0.65], [3.06, 2.18, 0.86], [1.02, 6.67, 1.2], [1.02, 0.28, 1.24], [3.06, 4.71, 1.86], [3.06, 11.27, 1.95], [3.06, 8.88, 27.26], [3.06, 2.26, 27.37], [1.02, 10.69, 28.38], [3.06, 12.73, 28.6], [1.02, 3.98, 28.72], [3.06, 6.12, 28.77], [7.15, 8.68, 0.65], [7.15, 2.18, 0.86], [5.11, 6.67, 1.2], [5.11, 0.28, 1.24], [7.15, 4.71, 1.86], [7.15, 11.27, 1.95], [7.15, 8.88, 27.26], [7.15, 2.26, 27.37], [5.11, 10.69, 28.38], [7.15, 12.73, 28.6], [5.11, 3.98, 28.72], [7.15, 6.12, 28.77], [1.02, 9.31, 2.43], [1.02, 2.92, 2.5], [3.06, 7.36, 3.21], [3.06, 0.92, 3.25], [1.02, 11.9, 3.85], [1.02, 5.43, 3.85], [3.06, 9.95, 4.49], [3.07, 3.52, 4.53], [1.02, 8.01, 5.14], [1.02, 1.56, 5.14], [3.06, 12.54, 5.78], [3.06, 6.08, 5.81], [1.02, 10.59, 6.43], [1.02, 4.15, 6.46], [3.06, 2.2, 7.1], [3.06, 8.65, 7.11], [1.02, 0.26, 7.72], [1.02, 6.72, 7.74], [3.06, 11.24, 8.35], [3.06, 4.78, 8.41], [1.02, 9.28, 9.03], [1.02, 2.84, 9.05], [3.06, 0.89, 9.65], [3.06, 7.35, 9.74], [1.02, 11.89, 10.28], [1.01, 5.46, 10.37], [3.06, 9.95, 10.89], [3.06, 3.43, 10.98], [1.02, 1.5, 11.61], [1.01, 8.06, 11.75], [3.06, 12.48, 12.29], [3.06, 6.04, 12.34], [1.06, 4.0, 12.68], [1.03, 10.66, 12.77], [3.06, 2.18, 13.76], [1.02, 0.17, 14.01], [3.06, 8.95, 14.14], [1.03, 6.89, 14.19], [0.49, 4.42, 15.13], [1.08, 10.74, 15.43], [3.06, 6.26, 15.77], [3.07, 12.72, 15.83], [1.08, 8.25, 16.46], [1.18, 1.74, 16.44], [3.06, 3.8, 17.13], [3.06, 10.06, 17.11], [0.99, 5.6, 17.79], [1.04, 12.04, 17.81], [3.07, 0.98, 18.5], [3.06, 7.51, 18.44], [1.08, 2.98, 19.06], [1.03, 9.42, 19.13], [3.06, 4.96, 19.76], [3.06, 11.37, 19.73], [1.01, 0.38, 20.38], [1.02, 6.85, 20.4], [3.06, 2.32, 21.03], [3.06, 8.77, 21.06], [1.02, 4.27, 21.69], [1.02, 10.72, 21.7], [3.07, 12.66, 22.31], [3.06, 6.21, 22.33], [1.02, 1.68, 22.95], [1.02, 8.14, 23.01], [3.06, 3.63, 23.62], [3.07, 10.08, 23.65], [1.02, 12.03, 24.26], [1.02, 5.57, 24.32], [3.07, 1.03, 24.88], [3.07, 7.46, 24.95], [1.02, 2.97, 25.49], [1.02, 9.49, 25.6], [3.06, 11.4, 26.23], [3.06, 4.86, 26.34], [1.02, 0.45, 26.9], [1.02, 6.9, 26.95], [5.11, 9.31, 2.43], [5.11, 2.92, 2.5], [7.15, 7.36, 3.22], [7.15, 0.92, 3.25], [5.11, 11.91, 3.85], [5.11, 5.43, 3.85], [7.15, 9.95, 4.49], [7.15, 3.52, 4.53], [5.11, 8.01, 5.14], [5.11, 1.56, 5.14], [7.15, 12.54, 5.78], [7.15, 6.08, 5.81], [5.11, 10.59, 6.42], [5.11, 4.15, 6.46], [7.15, 2.2, 7.1], [7.15, 8.65, 7.1], [5.11, 0.26, 7.72], [5.11, 6.72, 7.74], [7.15, 11.24, 8.35], [7.15, 4.78, 8.41], [5.11, 9.28, 9.03], [5.11, 2.84, 9.05], [7.15, 0.88, 9.65], [7.15, 7.35, 9.76], [5.11, 11.89, 10.28], [5.12, 5.46, 10.37], [7.15, 9.96, 10.9], [7.15, 3.43, 11.0], [5.11, 1.5, 11.61], [5.12, 8.06, 11.75], [7.15, 12.46, 12.29], [7.15, 5.96, 12.47], [5.07, 4.0, 12.69], [5.1, 10.66, 12.77], [7.15, 2.21, 13.74], [5.11, 0.17, 14.01], [7.15, 9.05, 14.16], [5.1, 6.89, 14.19], [5.64, 4.42, 15.14], [5.05, 10.74, 15.43], [7.15, 6.56, 15.82], [7.15, 12.45, 15.78], [5.05, 8.25, 16.45], [4.95, 1.74, 16.44], [7.15, 3.54, 17.19], [7.15, 9.98, 17.08], [5.14, 5.6, 17.79], [5.1, 12.03, 17.81], [7.15, 1.04, 18.38], [7.15, 7.51, 18.48], [5.05, 2.98, 19.06], [5.1, 9.42, 19.13], [7.15, 4.91, 19.74], [7.15, 11.37, 19.73], [5.12, 0.38, 20.38], [5.11, 6.85, 20.4], [7.15, 2.33, 21.0], [7.15, 8.78, 21.07], [5.11, 4.27, 21.69], [5.11, 10.72, 21.7], [7.15, 12.66, 22.32], [7.15, 6.21, 22.33], [5.11, 1.68, 22.95], [5.11, 8.14, 23.01], [7.15, 3.63, 23.62], [7.15, 10.08, 23.65], [5.11, 12.03, 24.26], [5.11, 5.57, 24.32], [7.15, 1.03, 24.88], [7.15, 7.46, 24.94], [5.11, 2.97, 25.49], [5.11, 9.49, 25.6], [7.15, 11.4, 26.23], [7.15, 4.86, 26.34], [5.11, 0.45, 26.9], [5.11, 6.9, 26.95], [3.07, 2.62, 15.76]], "top_of_the_easiest_route_A": [[3.06, 8.68, 0.65], [3.06, 2.18, 0.86], [1.02, 6.67, 1.2], [1.02, 0.28, 1.24], [3.06, 4.71, 1.86], [3.06, 11.27, 1.95], [3.06, 8.88, 27.26], [3.06, 2.26, 27.37], [1.02, 10.69, 28.38], [3.06, 12.73, 28.6], [1.02, 3.98, 28.72], [3.06, 6.12, 28.77], [7.15, 8.68, 0.65], [7.15, 2.18, 0.86], [5.11, 6.67, 1.2], [5.11, 0.28, 1.24], [7.15, 4.71, 1.86], [7.15, 11.27, 1.95], [7.15, 8.88, 27.26], [7.15, 2.26, 27.37], [5.11, 10.69, 28.38], [7.15, 12.73, 28.6], [5.11, 3.98, 28.72], [7.15, 6.12, 28.77], [1.02, 9.32, 2.43], [1.02, 2.93, 2.5], [3.06, 7.37, 3.21], [3.06, 0.94, 3.25], [1.02, 11.93, 3.84], [1.02, 5.44, 3.85], [3.06, 9.97, 4.48], [3.06, 3.54, 4.53], [1.02, 8.03, 5.14], [1.02, 1.59, 5.14], [3.06, 12.58, 5.77], [3.06, 6.11, 5.81], [1.02, 10.64, 6.41], [1.02, 4.18, 6.46], [3.06, 2.24, 7.1], [3.07, 8.69, 7.09], [1.02, 0.31, 7.72], [1.02, 6.76, 7.74], [3.07, 11.3, 8.34], [3.07, 4.82, 8.41], [1.02, 9.4, 8.96], [1.02, 2.89, 9.06], [3.06, 0.95, 9.68], [3.06, 7.4, 9.71], [1.02, 11.96, 10.28], [1.02, 5.48, 10.32], [3.07, 10.02, 10.86], [3.06, 3.5, 11.04], [1.02, 1.57, 11.67], [1.02, 8.18, 11.46], [3.07, 12.52, 12.31], [3.0, 6.12, 12.34], [1.02, 4.09, 12.75], [1.02, 10.74, 12.75], [3.07, 2.23, 13.81], [1.02, 0.17, 14.04], [2.9, 8.85, 14.15], [1.02, 6.43, 14.52], [1.03, 4.01, 15.33], [1.02, 10.71, 15.43], [3.15, 6.19, 15.86], [3.06, 12.58, 15.82], [1.02, 8.17, 16.52], [1.02, 1.56, 16.58], [3.08, 3.52, 17.06], [3.07, 9.96, 17.1], [1.02, 5.5, 17.81], [1.02, 11.94, 17.84], [3.07, 0.95, 18.45], [3.07, 7.44, 18.46], [1.02, 2.91, 19.1], [1.02, 9.36, 19.14], [3.06, 4.86, 19.75], [3.07, 11.31, 19.75], [1.02, 0.33, 20.38], [1.02, 6.8, 20.41], [3.06, 2.28, 21.03], [3.06, 8.74, 21.07], [1.02, 4.23, 21.7], [1.02, 10.68, 21.7], [3.07, 12.62, 22.32], [3.06, 6.17, 22.34], [1.02, 1.64, 22.96], [1.02, 8.11, 23.01], [3.07, 3.6, 23.63], [3.07, 10.05, 23.66], [1.02, 12.01, 24.26], [1.02, 5.54, 24.33], [3.07, 1.0, 24.89], [3.07, 7.44, 24.95], [1.02, 2.95, 25.49], [1.02, 9.47, 25.6], [3.06, 11.39, 26.23], [3.06, 4.85, 26.35], [1.02, 0.44, 26.9], [1.02, 6.89, 26.95], [5.11, 9.32, 2.43], [5.11, 2.93, 2.5], [7.15, 7.37, 3.21], [7.15, 0.94, 3.25], [5.11, 11.93, 3.84], [5.11, 5.44, 3.85], [7.15, 9.97, 4.48], [7.15, 3.54, 4.53], [5.11, 8.04, 5.13], [5.11, 1.59, 5.14], [7.15, 12.58, 5.77], [7.15, 6.11, 5.81], [5.11, 10.64, 6.42], [5.11, 4.18, 6.46], [7.15, 2.24, 7.1], [7.14, 8.69, 7.08], [5.11, 0.31, 7.72], [5.11, 6.75, 7.72], [7.14, 11.3, 8.34], [7.14, 4.82, 8.41], [5.11, 9.34, 9.01], [5.11, 2.89, 9.07], [7.15, 0.95, 9.68], [7.14, 7.41, 9.71], [5.11, 11.95, 10.29], [5.11, 5.52, 10.37], [7.14, 10.03, 10.86], [7.14, 3.5, 11.04], [5.11, 1.58, 11.67], [5.11, 8.12, 11.78], [7.14, 12.52, 12.31], [7.21, 6.12, 12.34], [5.11, 4.13, 12.73], [5.1, 10.66, 12.8], [7.14, 2.23, 13.81], [5.11, 0.19, 14.03], [7.31, 8.85, 14.15], [5.11, 6.8, 14.14], [5.11, 4.17, 15.28], [5.11, 10.67, 15.42], [7.06, 6.2, 15.86], [7.16, 12.58, 15.82], [5.11, 8.17, 16.46], [5.11, 1.58, 16.56], [7.14, 3.53, 17.06], [7.14, 9.96, 17.1], [5.11, 5.51, 17.84], [5.11, 11.93, 17.84], [7.15, 0.95, 18.45], [7.15, 7.44, 18.46], [5.11, 2.91, 19.1], [5.11, 9.36, 19.15], [7.16, 4.86, 19.75], [7.15, 11.31, 19.75], [5.11, 0.33, 20.38], [5.11, 6.8, 20.42], [7.15, 2.28, 21.03], [7.15, 8.74, 21.07], [5.11, 4.23, 21.7], [5.11, 10.68, 21.7], [7.15, 12.62, 22.32], [7.15, 6.17, 22.34], [5.11, 1.65, 22.96], [5.11, 8.11, 23.01], [7.15, 3.6, 23.63], [7.15, 10.05, 23.66], [5.11, 12.01, 24.26], [5.11, 5.54, 24.33], [7.15, 1.0, 24.89], [7.15, 7.44, 24.95], [5.11, 2.95, 25.49], [5.11, 9.47, 25.6], [7.15, 11.39, 26.23], [7.15, 4.85, 26.35], [5.11, 0.44, 26.9], [5.11, 6.89, 26.95], [1.02, 7.58, 13.16]]}, "run_times": ["search for forms and paths on the learned potential PET-MAD (177 atoms): 10,469 s on 16 vCPUs (AMD EPYC).", "r²SCAN relaxations of forms, paths and saddles in the DFT code, 53 runs (109 to 177 atoms): 112 to 6,578 s each on 8 vCPUs (AMD EPYC, AMD EPYC 9755, Intel Xeon).", "search for forms and paths on the learned potential PET-MAD, 13 runs (109 to 177 atoms): 3 to 2,120 s each on 8 vCPUs (AMD EPYC, Intel Xeon).", "r²SCAN single point, with a search for lower electronic states, in the DFT code, 18 runs (177 atoms): 51 to 68 s each on one H100.", "PBEsol stresses of the perfect crystal, for its lattice, in the DFT code (4 atoms): 5 s on 16 vCPUs (AMD EPYC).", "PBEsol single point, with a search for lower electronic states, in the DFT code, 4 runs (177 atoms): 26 to 31 s each on one H100.", "RPBE stresses of the perfect crystal, for its lattice, in the DFT code (4 atoms): 5 s on 16 vCPUs (AMD EPYC).", "RPBE single point, with a search for lower electronic states, in the DFT code, 4 runs (177 atoms): 27 to 29 s each on one H100.", "r²SCAN single point, with a search for lower electronic states, in the DFT code, in which at least one calculation stopped for want of memory: 100 s on 16 vCPUs (Intel Xeon).", "r²SCAN single point, with a search for lower electronic states, in the DFT code (176 atoms): 464 s on 32 vCPUs (Intel Xeon).", "PBEsol single point, with a search for lower electronic states, in the DFT code (176 atoms): 408 s on 16 vCPUs (AMD EPYC).", "RPBE single point, with a search for lower electronic states, in the DFT code, in which at least one calculation stopped for want of memory: 127 s on 16 vCPUs (Intel Xeon).", "RPBE single point, with a search for lower electronic states, in the DFT code (176 atoms): 225 s on 32 vCPUs (AMD EPYC).", "r²SCAN single point, with a search for lower electronic states, in the DFT code, 5 runs (108 to 109 atoms): 304 to 815 s each on 8 vCPUs (AMD EPYC, Intel Xeon).", "PBEsol single point, with a search for lower electronic states, in the DFT code, 3 runs (108 to 109 atoms): 174 to 299 s each on 8 vCPUs (AMD EPYC, Intel Xeon).", "RPBE single point, with a search for lower electronic states, in the DFT code, 3 runs (108 to 109 atoms): 138 to 322 s each on 8 vCPUs (AMD EPYC, AMD EPYC 9755, Intel Xeon)."]}